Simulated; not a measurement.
{"formula": "Ti5Sn3As", "space_group": "P6_3/mcm", "property": "orbital make-up of the electronic states", "method": {"name": "r²SCAN, with Löwdin's projections of the states", "program": "our DFT code", "known_error": "In our tests on 61 crystals, our DFT code and VASP agreed within 0.05 eV on a centre and 1 point on a share nine times in ten, but another choice of orbitals often changes a share by 10 to 60% of itself, and typically moves a centre by 0.1 eV, or by 0.3 for an early metal's d and 0.7 for a metal's p."}, "notes": ["Our DFT code projects the states on free atoms' orbitals, made orthogonal by Löwdin's method, and our own script averages over energy, so counts and shares are approximate.", "A shell's centre is the mean energy of the middle 80% of its filled states, over all its element's atoms, and its marks are the means around their 10% and 90% points. Its count includes its share of the bonds, so a formally empty shell has one too.", "Energies are from the Fermi level, and states are counted down to −17 eV. A shell may have gaps between its marks, so its centre is a mean and needn't be a level. Weight in a distant band can pull a mark far out, and the centre too.", "Densities of states are of both spins, and are converged to about 5%, except beside narrow peaks and in dips. Those at the Fermi level are averaged over about 0.1 eV, so beside a steep edge they take in its tail.", "The rest of the states lies in shells that aren't named, such as most elements' outer s, or in no orbital, as between the atoms. Most metals' empty p shells aren't projected on, so their neighbours' counts and shares take in part of that weight.", "These states are calculated without spin–orbit coupling, which would split Sn 5p."], "structure": {"cell": {"a": 8.219, "c": 5.59}, "sites": [["Ti", "4d", "1/3", "2/3", 0], ["Ti", "6g", 0.2605, 0, 0.25], ["Sn", "6g", 0.6027, 0, 0.25], ["As", "2b", 0, 0, 0]], "relaxed_in": "r²SCAN", "starting_structure": "a guess, made by putting other elements into another crystal's structure, and relaxing or resizing it with learned potentials"}, "values": {"filled_shells": {"Ti 3d": {"electrons_per_atom": 3.0, "centre_eV": -1.6, "lower_mark_eV": -4.9, "upper_mark_eV": -0.3}, "Sn 5s": {"electrons_per_atom": 1.4, "centre_eV": -7.97, "lower_mark_eV": -9.5, "upper_mark_eV": -4.5}, "Sn 5p": {"electrons_per_atom": 3.1, "centre_eV": -2.94, "lower_mark_eV": -5.9, "upper_mark_eV": -1.2}, "As 4s": {"electrons_per_atom": 1.6, "centre_eV": -12.21, "lower_mark_eV": -13.8, "upper_mark_eV": -7.7}, "As 4p": {"electrons_per_atom": 3.7, "centre_eV": -4.41, "lower_mark_eV": -7.4, "upper_mark_eV": -1.9}}, "states_at_the_fermi_level_per_eV_per_atom": 0.51, "mean_states_per_eV_per_atom_in_ranges_from_the_fermi_level": {"−1.5 to 0 eV": 0.78, "−0.3 to 0 eV": 0.66, "0 to 0.3 eV": 0.55, "0 to 1.5 eV": 0.98}, "shares_at_the_fermi_level_percent": {"Ti 3d": 89, "Sn 5p": 4, "As 4p": 2, "the rest": 4}, "states_at_the_fermi_level_per_eV_per_atom_of_its_element": {"Ti 3d": 0.81, "Sn 5s": 0.004, "Sn 5p": 0.064, "As 4s": 0.005, "As 4p": 0.11}}, "ground_state": {"method": "r²SCAN", "program": "our DFT code", "energy_above_hull_meV_per_atom": 0, "magnetic_order": "none"}, "notes_on_the_results": {"notes": ["Within 1.5 eV of the Fermi level the density of states, per eV and atom and averaged over about 0.1 eV, is highest (1.62) at +1.30 eV. Within 1.5 eV of the Fermi level it is lowest (0.51) at +0.30 eV."]}, "run_times": {"this_property": ["Our DFT code, r²SCAN single point with density of states (18 atoms, 175 k-points, 972-point k-mesh for the density of states): 20 s on 16 vCPUs (AMD EPYC)."]}}